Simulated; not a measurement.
{"series": "Adsorption of NHx on TiN(111), with a full layer of NH in the places of the next N", "what_changes": "the number of H", "about": "These values are gathered from the members' own records, and the series may have further members that aren't given here. A pair of members is compared in the methods that have both. The methods disagree on it if two put it in opposite orders, each by more than any stated margin, and it's otherwise too close to tell if one is within that margin. Signs are counted likewise. A percentage is null where the mean size is within the margin. Agreement between methods doesn't show that they're right.", "quantities": [{"quantity": "adsorption energy, in eV", "methods_and_checks": ["Plane-wave PAW DFT, with one adsorbate in a periodic slab's cell. A learned potential proposed the poses, r²SCAN+rVV10 relaxed the best, and the other functionals took its lowest structure, which they relaxed again on metals and left as it was elsewhere, so another form may be lower in them. Each value is for the lowest structure found in which the adsorbate stays whole, counted from the clean slab and the free adsorbate, and is negative for binding. A member that reacted in every start, or in effect in its lowest structure, is missing. Reactions weren't searched for and no barrier was calculated, so a member with no remark on a lower product may be only metastable too. Members can also differ in their cell, as each one's coverage shows, and unlike surfaces in their slab's thickness and in how fully they're ended."], "members": [{"member": "N", "note": "1.1 per nm²; N bonded to the surface's Ti at 1.99 Å, with 2 Ti–N bonds of the slab opened; its class is unchecked against measurements", "r²SCAN+rVV10": -3.37, "rev-vdW-DF2": -3.77, "vdW-DF2": -3.47, "RPBE": -3.35}, {"member": "NH", "note": "1.1 per nm²; N bonded to the surface's Ti at 1.71 Å, with 3 Ti–N bonds of the slab opened; its class is unchecked against measurements", "r²SCAN+rVV10": -2.83, "rev-vdW-DF2": -2.82, "vdW-DF2": -3.43, "RPBE": -2.78}, {"member": "NH2", "note": "1.1 per nm²; N bonded to the surface's Ti at 1.92 Å, with 3 Ti–N bonds of the slab opened; the search also met a lower product of a reaction, at -2.29 eV in r²SCAN+rVV10; its class is unchecked against measurements", "r²SCAN+rVV10": -1.74, "rev-vdW-DF2": -1.71, "vdW-DF2": -2.22, "RPBE": -1.64}, {"member": "NH3", "note": "1.1 per nm²; hydrogen-bonded; its class is unchecked against measurements", "r²SCAN+rVV10": -0.23, "rev-vdW-DF2": -0.2, "vdW-DF2": -0.2}], "agreement": {"margin": 0.05, "all methods": {"on_each_member's_sign": {"agree": 4, "disagree": 0}, "on_each_pair's_order": {"agree": 5, "disagree": 0, "too_close_to_tell": 1}}, "rev-vdW-DF2 against r²SCAN+rVV10": {"on_each_member's_sign": {"agree": 4, "disagree": 0}, "on_each_pair's_order": {"agree": 6, "disagree": 0}, "mean_difference": -0.0825, "mean_absolute_difference_as_percent_of_the_mean_size": 5.8, "mean_absolute_difference_in_changes_between_members_as_percent_of_their_mean_size": 12.5}, "vdW-DF2 against r²SCAN+rVV10": {"on_each_member's_sign": {"agree": 4, "disagree": 0}, "on_each_pair's_order": {"agree": 5, "disagree": 0, "too_close_to_tell": 1}, "mean_difference": -0.288, "mean_absolute_difference_as_percent_of_the_mean_size": 14.8, "mean_absolute_difference_in_changes_between_members_as_percent_of_their_mean_size": 21.6}, "RPBE against r²SCAN+rVV10": {"on_each_member's_sign": {"agree": 3, "disagree": 0}, "on_each_pair's_order": {"agree": 3, "disagree": 0}, "mean_difference": 0.0567, "mean_absolute_difference_as_percent_of_the_mean_size": 2.1, "mean_absolute_difference_in_changes_between_members_as_percent_of_their_mean_size": 4.9}}}]}